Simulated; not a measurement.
{"formula": "TlAtCl4", "space_group": "Fddd", "property": "orbital make-up of the electronic states", "method": {"name": "r²SCAN+rVV10, with Löwdin's projections of the states", "program": "our DFT code", "known_error": "In our tests on 61 crystals, our DFT code and VASP agreed within 0.05 eV on a centre and 1 point on a share nine times in ten, but another choice of orbitals often changes a share by 10 to 60% of itself, and typically moves a centre by 0.1 eV, or by 0.3 for an early metal's d and 0.7 for a metal's p."}, "notes": ["Our DFT code projects the states on free atoms' orbitals, made orthogonal by Löwdin's method, and our own script averages over energy, so counts and shares are approximate.", "A shell's centre is the mean energy of the middle 80% of its filled states, over all its element's atoms, and its marks are the means around their 10% and 90% points. Its count includes its share of the bonds, so a formally empty shell has one too.", "Energies are from the valence-band top, and states are counted down to −17 eV. A shell may have gaps between its marks, so its centre is a mean and needn't be a level. Weight in a distant band can pull a mark far out, and the centre too.", "The shares of the highest filled and the lowest empty state are means over any states that are degenerate with them. Those within 0.3 eV can differ, since a flatter band nearby can outweigh that state.", "The rest of the states lies in shells that aren't named, such as most elements' outer s, or in no orbital, as between the atoms.", "These states are calculated without spin–orbit coupling, which would split At 6p and Tl 6p.", "The remaining notes are on the crystal's structure and ground state.", "Nearly all the compounds of At from which the hull is built are copies of like elements' compounds, so a missing competing phase is likelier than usual.", "Spin–orbit coupling, left out unless a result names it, is strong in At. In our r²SCAN tests it raised four astatides' formation energies by 0.2 eV per At atom, lowered KAtF₄'s by as much, and narrowed the astatides' gaps by up to 0.9 eV.", "Without spin–orbit coupling, the gap in r²SCAN+rVV10 of a halide of Tl or Pb is typically about 10% too narrow."], "values": {"filled_shells": {"Tl 6s": {"electrons_per_atom": 2.0, "centre_eV": -3.48, "lower_mark_eV": -4.9, "upper_mark_eV": -1.2}, "Tl 6p": {"electrons_per_atom": 0.7, "centre_eV": null, "lower_mark_eV": null, "upper_mark_eV": -2.0}, "At 6p": {"electrons_per_atom": 3.8, "centre_eV": null, "lower_mark_eV": null, "upper_mark_eV": -0.3}, "Cl 3p": {"electrons_per_atom": 5.4, "centre_eV": -2.51, "lower_mark_eV": -4.9, "upper_mark_eV": -1.4}}, "shares_within_0.3_eV_of_the_valence_band_top_percent": {"At 6p": 54, "Cl 3p": 42, "Tl 6s": 1, "Tl 6p": 1, "the rest": 1}, "shares_within_0.3_eV_of_the_conduction_band_bottom_percent": {"At 6p": 50, "Cl 3p": 36, "Tl 6p": 7, "the rest": 7}, "shares_of_the_highest_filled_state_percent": {"At 6p": 54, "Cl 3p": 41, "Tl 6s": 2, "Tl 6p": 2, "the rest": 1}, "shares_of_the_lowest_empty_state_percent": {"At 6p": 50, "Cl 3p": 33, "Tl 6p": 9, "the rest": 8}}, "structure": {"origin_choice": 2, "cell": {"a": 9.023, "b": 12.372, "c": 14.005}, "sites": [["Tl", "8a", 0.125, 0.125, 0.125], ["At", "8b", 0.125, 0.125, 0.625], ["Cl", "32h", 0.0769, 0.3598, 0.0057]], "relaxed_in": "r²SCAN+rVV10", "starting_structure": "a guess, made by putting other elements into another crystal's structure, with its cell estimated from like compounds, by learned potentials and a fit to DFT's volumes"}, "ground_state": {"method": "r²SCAN+rVV10", "program": "our DFT code", "energy_above_hull_meV_per_atom": 0, "magnetic_order": "none"}, "notes_on_the_results": {"notes": ["Part of Tl 6p lies far down, among the s bands, which pull its lower mark down to −15.0 eV, and can pull its centre too, which comes out at −4.96 eV, so neither is given as a value.", "Part of At 6p lies far down, among the s bands, which pull its lower mark down to −9.0 eV, and can pull its centre too, which comes out at −3.71 eV, so neither is given as a value."]}, "run_times": {"this_property": ["Our DFT code, r²SCAN+rVV10 single point with density of states (12 atoms, 4×4×4 k-mesh, 9×9×9 k-mesh for the density of states): 51 s on 16 vCPUs (Intel Xeon)."]}}